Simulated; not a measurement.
{"formula": "Mo2Mn6P3", "space_group": "Pmmn", "property": "magnetic ground state among collinear orders", "method": {"name": "r²SCAN", "program": "dft", "known_error": "On metals of V to Ni other than oxides and halides in our tests, it told rightly whether a magnet has a net moment or is an antiferromagnet in 82 of 96, made strong magnets' net moments 14% too large on average, and gave moments to 13 of 22 that have no magnetic order. Its competing phases and elements may have used any of our builds. Put on one zero, their energies agreed within 0.13 meV per atom in nine of ten, but about one magnetic run in fifty ended in another state."}, "notes": ["The moments are spins alone, and a site's is that within a sphere whose radius is about 0.4 of its atom's shortest bond.", "A label such as Mn1 counts that element's sites, in the structure's order.", "Plain r²SCAN's moments in the antiferromagnetic metals that we tested were about right where the measured ones are large, but 1 to 2 μB too high where those are about 2 μB or less. Plain r²SCAN also gives moments, small or large, to many metals that have no magnetic order.", "r²SCAN's large moments on Mn made several metals' volumes over 5% too large in our tests."], "caution": "Some of these results are doubtful; see the notes after them.", "values": {"magnetic_order": "antiferromagnetic", "kind_of_order_is_decided_in_this_method": true, "net_moment_μB_per_formula_unit": 0.0, "site_moments_μB": {"Mn1": [3.31, -3.31], "Mn2": [2.33, -2.33], "Mn3": [2.83, -2.83], "Mn4": [2.81, -2.81], "P1": [0.08, -0.08], "P2": [0.07, -0.07]}, "list_of_orders": [{"order": "spins opposed in none of the Mn3–Mn4 pairs at 2.59 Å, all of the Mn3–Mn3 pairs at 2.61 Å, all of the Mn3–Mn4 pairs at 2.62 Å, none of the Mn1–Mn2 pairs at 2.63 Å, all of the Mn2–Mn4 pairs at 2.72 Å and none of the Mn1–Mn4 pairs at 2.76 Å", "energy_meV_per_magnetic_atom": -73}, {"order": "spins opposed in none of the Mn3–Mn4 pairs at 2.59 Å, all of the Mn3–Mn3 pairs at 2.61 Å, all of the Mn3–Mn4 pairs at 2.62 Å, none of the Mn1–Mn2 pairs at 2.63 Å, none of the Mn2–Mn4 pairs at 2.72 Å and all of the Mn1–Mn4 pairs at 2.76 Å", "energy_meV_per_magnetic_atom": -71}, {"order": "the ground state's order (spins opposed in none of the Mn3–Mn4 pairs at 2.59 Å, all of the Mn3–Mn3 pairs at 2.61 Å, all of the Mn3–Mn4 pairs at 2.62 Å, none of the Mn1–Mn2 pairs at 2.63 Å, none of the Mn2–Mn4 pairs at 2.72 Å and none of the Mn1–Mn4 pairs at 2.76 Å)", "energy_meV_per_magnetic_atom": -67}, {"order": "spins opposed in all of the Mn3–Mn4 pairs at 2.59 Å, none of the Mn3–Mn3 pairs at 2.61 Å, all of the Mn3–Mn4 pairs at 2.62 Å, none of the Mn1–Mn2 pairs at 2.63 Å, none of the Mn2–Mn4 pairs at 2.72 Å and none of the Mn1–Mn4 pairs at 2.76 Å", "energy_meV_per_magnetic_atom": -36}, {"order": "parallel spins", "energy_meV_per_magnetic_atom": 0}]}, "structure": {"origin_choice": 2, "cell": {"a": 3.437, "b": 13.306, "c": 6.135}, "sites": [["Mo", "4e", 0.25, 0.0782, 0.1116], ["Mn", "2a", 0.25, 0.25, 0.7324], ["Mn", "2b", 0.25, 0.75, 0.9357], ["Mn", "4e", 0.25, 0.0327, 0.6401], ["Mn", "4e", 0.25, 0.6503, 0.5499], ["P", "2a", 0.25, 0.25, 0.3104], ["P", "4e", 0.25, 0.6149, 0.1705]], "relaxed_in": "r²SCAN", "starting_structure": "a guess, made by putting other elements into another crystal's structure, and relaxing or resizing it with learned potentials"}, "ground_state": {"method": "r²SCAN", "program": "dft", "energy_above_hull_meV_per_atom": 33}, "notes_on_the_results": {"notes": ["By their coarse meshes of k-points, the list's energies can be several meV off.", "Spins are opposed in all of the Mn3–Mn4 pairs at 2.50 Å and in all of the Mn3–Mn3 pairs at 2.58 Å.", "This is the lowest state found from 71 collinear starts. The list's distances and energies, per Mn, are from rougher runs with fewer k-points, on the structure relaxed from parallel spins. With the two compared states relaxed and with the full k-points, this state lies 91 meV per Mn below parallel spins. The order that is lowest in the list ends 7.6 meV per Mn above this one. The list leaves out further states, from −66 up."]}}